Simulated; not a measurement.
{"series": "Paramagnetic pairs with Se on a site of Si in silicon, at the charge +1", "what_changes": "its partner (a small v is a vacancy)", "about": "These values are gathered from the members' own records, and the series may have further members that aren't given here. A pair of members is compared in the methods that have both. The methods disagree on it if two put it in opposite orders, each by more than any stated margin, and it's otherwise too close to tell if one is within that margin. Signs are counted likewise. A percentage is null where the mean size is within the margin. Agreement between methods doesn't show that they're right.", "quantities": [{"quantity": "the principal hyperfine coupling of ²⁹Si, for the shell and along the axis where it's largest in HSE06, in MHz", "methods_and_checks": ["These are calculated by DFT in VASP, in HSE06, a dielectric-dependent PBE0, r²SCAN and PBEsol, all at HSE06's static structure, with no spin–orbit coupling. Even in the hybrids, a small isotropic part can be off by tens of per cent or more for that reason, as each record's tests on radicals show. Each cell has one k-point. For the same spin density a coupling goes as 1/S. Against measured couplings, HSE06's median error in size was 7% for nuclei other than transition-metal guests' own, which passed our check, and 39% for those, which missed it: d³ and d⁵ ions were too small, and the d⁷ and d⁸ ions of Co, Ni and Cu too large."], "members": [{"member": "Au_Si, S = 1", "note": "another state is close", "HSE06": -77.2, "DD-PBE0": -67.0, "r²SCAN": -76.0, "PBEsol": -58.2}, {"member": "Ge_Si, S = 1/2", "note": "its spin is spread widely. In PBEsol this coupling differs between the one k-point and a mesh by 15% of the larger.", "HSE06": -39.9, "DD-PBE0": -37.3, "r²SCAN": -50.5, "PBEsol": -32.6}, {"member": "Ni_i, S = 1/2", "note": "its spin is spread widely. In PBEsol this coupling differs between the one k-point and a mesh by 17% of the larger.", "HSE06": -59.7, "DD-PBE0": -54.6, "r²SCAN": -73.4, "PBEsol": -45.0}, {"member": "O_i, S = 1/2", "note": "its spin is spread widely. In PBEsol this coupling differs between the one k-point and a mesh by 11% of the larger.", "HSE06": -88.3, "DD-PBE0": -77.1, "r²SCAN": -103.0, "PBEsol": -62.7}, {"member": "Pt_Si, S = 1/2", "note": "its one k-point may be rough; the PAW file's error in its metal's a is large. In PBEsol this coupling differs between the one k-point and a mesh by 49% of the larger.", "HSE06": -120.0, "DD-PBE0": -103.0, "r²SCAN": -112.0}, {"member": "S_Si, S = 1/2", "note": "its one k-point may be rough; its spin is spread widely. In PBEsol this coupling differs between the one k-point and a mesh by 29% of the larger.", "HSE06": -27.9, "DD-PBE0": -26.5, "r²SCAN": -33.4, "PBEsol": -22.3}, {"member": "Se_Si, S = 1/2", "note": "its one k-point may be rough; its spin is spread widely. In PBEsol this coupling differs between the one k-point and a mesh by 26% of the larger.", "HSE06": -25.1, "DD-PBE0": -23.7, "r²SCAN": -30.3, "PBEsol": -20.4}, {"member": "Sn_Si, S = 1/2", "note": "its spin is spread widely. In PBEsol this coupling differs between the one k-point and a mesh by 14% of the larger.", "HSE06": -52.9, "DD-PBE0": -47.2, "r²SCAN": -64.9, "PBEsol": -39.3}, {"member": "Te_Si, S = 1/2", "note": "its one k-point may be rough; its spin is spread widely. In PBEsol this coupling differs between the one k-point and a mesh by 25% of the larger.", "HSE06": -43.7, "DD-PBE0": -37.3, "r²SCAN": -51.0, "PBEsol": -28.6}, {"member": "Zn_Si, S = 1/2", "note": "its own record has a further note; its spin is spread widely. The energy changes little in HSE06 as the spin is shared otherwise among its atoms, so a real centre may share it otherwise, or show an average. In PBEsol this coupling differs between the one k-point and a mesh by 17% of the larger.", "HSE06": -131.0, "DD-PBE0": -99.2, "r²SCAN": -109.0}, {"member": "v_Si, S = 1/2", "note": "In PBEsol this coupling differs between the one k-point and a mesh by 10% of the larger.", "HSE06": -413.0, "DD-PBE0": -364.0, "r²SCAN": -436.0, "PBEsol": -300.0}]}]}